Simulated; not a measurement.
{"material": "R-3m PtCoO₂(0001) on Pm-3m Ca₃SnO(110)", "family": "metals on semiconductors and insulators", "design": {"substrate": "Ca3SnO", "film": "PtCoO2", "fit": 1}, "method": "One abrupt interface between two stoichiometric slabs in vacuum, at 0 K, with the film strained to the substrate. Indices are on the axes of each space group's standard setting. Each crystal was relaxed beforehand in r²SCAN+rVV10 in VASP. The learned potential PET-MAD ranked its faces and endings, and with D3 chose the arrangement, and but for magnetic metals and some other magnets set the film's thinning and inner displacements and each slab's far face, which DFT holds as they are. r²SCAN+rVV10 in our DFT code (PAW, 480 eV, dipole correction) relaxed up to 6 Å on each side of the interface, and the same atoms of each slab alone, for up to three pairs of endings. The values are those of the pair with the highest work of separation less the cost of its two cuts, which is the potential's less what the bare slabs gain in DFT. Band edges are those of the unstrained bulk crystals in HSE06, plus any spin–orbit shift from r²SCAN in VASP, lined up by the atoms' potentials in each slab's middle, and followed to the interface along any field there.", "check_against_measurements": {"summary": "The barriers were compared with published measurements on 249 pairs, whatever face was measured and with a pair's two barriers related by its measured gap, and were 0.45 eV off for electrons and 0.53 for holes (root mean square), with the largest misses on wide gaps. Their differences between two substrates under one metal beat predicting none, though for electrons only narrowly without the gaps of over 5 eV, but those between two metals on one substrate didn't: they were 0.44 eV off against 0.38, though 70% of those measured at 0.2 eV or more had the right sign. The works were compared with those of 62 pairs, mostly from liquid drops on ceramics or glass and then raised by 28% (the median by which the solid metals' calculated surface energies exceed their liquids' measured surface tensions), and were 0.76 J/m² too high on average, most of all on nitrides, SiC and diamond, and their differences were worse than predicting none (1.04 against 0.54 J/m²). The dipole is unchecked. Where two metals' barriers were calculated to differ by 0.65 eV or more, the measured difference was typically a third of that, so a ranking of metals is the calculation's, and may not hold in real contacts. The 25 electron barriers that were calculated at 0.6 eV or less, with 1.5 eV or more for holes, were 0.5 eV too low on average. About a fifth of the library was added after this comparison: most of its magnets, ordered alloys and semimetals, every crystal of over 24 atoms, and those with Pr, Nd or a noble gas. Eleven electron barriers with those metals, seven of them Cr's, were then 0.77 eV off, or 0.43 without Cr on BN, which was 2.2 eV too low. Three more were stopped unfinished.", "properties": {"electron barrier": {"bar": "missed, with an error in a change of substrate of 0.63 eV, against a bar of 0.40 and 1.31 for predicting no change", "least_change_taken_as_resolved": "0.65 eV"}, "hole barrier": {"bar": "missed, with an error in a change of substrate of 0.80 eV, against a bar of 0.40 and 1.71 for predicting no change", "least_change_taken_as_resolved": "0.8 eV"}}, "failed": {"a barrier's change between two metals on one substrate": "an error of 0.44 eV, against a bar of 0.40 and 0.38 for predicting no change", "work of separation": "an error in a change of 1.04 J/m², against a bar of 0.45 and 0.54 for predicting no change"}}, "known_limit": "Against measurements of liquid metals on crystals with a gap, this method's works of separation did worse than predicting no change. They are those of ideal, clean faces, and can be many times the measured ones, above all on diamond, SiC and nitrides.", "warnings": ["Nothing tests how far the two crystals would react in time, or whether this interface could be grown. Other faces, endings or oxygen contents can give very different values."], "caution": "Some of these results are doubtful; see the notes after them.", "substrate": {"formula": "Ca3SnO", "space_group": "Pm-3m", "lattice_lengths_A": [4.809, 4.809, 4.809], "face": "(110)", "cells_in_the_ending": 1, "outer_planes_before_relaxing": "Ca, CaSnO at 1.7 Å (the cut goes through a plane of Ca₂, and leaves it partly filled, with Ca)", "on_the_relaxed_bare_face": "each element's outermost atom lies at a depth of 0.0 Å for Ca, 1.4 Å for O and 1.4 Å for Sn", "hse06_gap_eV": 0.24, "r2scan_rvv10_gap_without_spin_orbit_coupling_eV": 0.12, "spin_orbit_coupling_included": true, "bare_ionisation_energy_eV": 1.86, "bare_electron_affinity_eV": 1.62}, "film": {"formula": "PtCoO2", "space_group": "R-3m", "lattice_lengths_A": [2.815, 2.815, 17.819], "face": "(0001)", "cells_in_the_ending": 1, "outer_planes_before_relaxing": "O, Co at 1.0 Å, O at 1.9 Å", "on_the_relaxed_bare_face": "each element's outermost atom lies at a depth of 0.0 Å for O, 0.9 Å for Co and 3.9 Å for Pt", "note": "The lattice lengths are the unstrained crystal's, and the bare levels the strained film's.", "bare_work_function_eV": 7.94}, "fit": "10 cells of PtCoO₂(0001) on 2 of Ca₃SnO(110), with [10-10] along [001], in 65.4 Å² and 150 atoms; the film is strained by −1.4% and −3.4% in the plane and +1.1% along its normal", "values": {"electron_barrier_eV": 0.62, "hole_barrier_eV": -0.38, "work_of_separation_J_per_m2": 3.77, "shortest_distance_across_A": 2.21, "interface_dipole_eV": 5.7}, "standard_errors": {"electron_barrier_eV": 0.38, "hole_barrier_eV": 0.38, "interface_dipole_eV": 0.38}, "definitions": {"electron_barrier_eV": "The substrate's conduction edge less the Fermi level.", "hole_barrier_eV": "The Fermi level less the substrate's valence edge.", "work_of_separation_J_per_m2": "The energy to part the interface into two relaxed slabs, with the film still strained.", "shortest_distance_across_A": "The shortest distance between an atom of the substrate and one of the film.", "interface_dipole_eV": "How far joining raises the film's levels against the substrate's, from where a common vacuum level puts them.", "standard_errors": "Rough allowances for tied endings, a field in a slab, charge in r²SCAN's bands or a semimetal's gap on the k-mesh. They aren't statistical, and leave out the method's own error."}, "search": ["the learned potential PET-MAD, with D3's dispersion, relaxed 32 placings of 2 pairs of endings, and has a work of separation of 3.47 J/m² for this one", "Ca₃SnO ends, before relaxing and in one cell of its face, in Ca, CaSnO at 1.7 Å (the cut goes through a plane of Ca₂, and leaves it partly filled, with Ca)", "PtCoO₂ ends, before relaxing and in one cell of its face, in O, Co at 1.0 Å, O at 1.9 Å"], "other_endings": ["in the same DFT with PtCoO₂ ending in Pt, O at 2.0 Å, Co at 3.0 Å, which ranks 0.58 J/m² behind: electron barrier 0.32 eV, hole barrier −0.08 eV, dipole +3.52 eV and work of separation 3.10 J/m², with a bare work function of 5.46 eV for PtCoO₂ and Pt–Sn nearest across (its joined cell's furthest atom, of Pt, moved 2.31 Å; less sure, for charge in r²SCAN's own bands, a negative barrier, a rearranged joined cell and the start of a reaction or of mixing)"], "bonding": "shortest distance across 2.21 Å (O–Ca, the film's atom first); contacts within 1.17 times their covalent radii and 0.7 Å of both atoms' shortest: O–Ca 18.3 per nm² at 2.21–2.41 Å, Co–Ca 3.1 per nm² at 2.74–2.77 Å", "structure": {"cell_A": [[4.809, 0.0, 0.0], [0.0, 13.601, 0.0], [0.0, 0.0, 50.4]], "symbols": "Ca Ca Sn O Ca Ca Ca Sn O Ca Ca Ca Sn O Ca Ca Ca Sn O Ca Ca Ca Sn O Ca Ca Ca Sn O Ca Ca Ca Sn O Ca Ca Ca Sn O Ca Ca Ca Sn O Ca Ca Ca Sn O Ca Ca Ca Sn O Ca Ca Ca Sn O Ca Ca Ca Sn O Ca Ca Ca Sn O Ca Pt O Co O Pt O Co O Pt O Co O Pt O Co O Pt O Co O Pt O Co O Pt O Co O Pt O Co O Pt O Co O Pt O Co O Pt O Co O Pt O Co O Pt O Co O Pt O Co O Pt O Co O Pt O Co O Pt O Co O Pt O Co O Pt O Co O Pt O Co O", "substrate_atoms": 70, "positions_from_the_learned_potential_A": [[2.4, 5.44, 7.63], [4.81, 3.31, 8.94], [4.8, 13.53, 9.04], [2.4, 3.6, 8.99], [2.4, 1.62, 10.47], [2.4, 5.02, 10.82], [4.81, 0.03, 12.38], [4.81, 3.36, 12.4], [2.4, 13.6, 12.41], [2.4, 5.1, 14.07], [2.4, 1.7, 14.07], [0.0, 3.4, 15.77], [0.0, 0.0, 15.77], [2.4, 3.4, 15.77], [2.4, 1.7, 17.47], [2.4, 5.1, 17.47], [0.0, 0.0, 19.17], [0.0, 3.4, 19.17], [2.4, 0.0, 19.17], [2.4, 5.1, 20.87], [2.4, 1.7, 20.87], [0.0, 3.4, 22.57], [0.0, 0.0, 22.57], [2.4, 3.4, 22.57], [2.4, 1.7, 24.27], [2.4, 5.1, 24.27], [4.78, 0.14, 25.82], [4.77, 3.47, 26.07], [2.37, 13.6, 25.67], [2.51, 6.07, 27.8], [2.33, 3.08, 28.31], [4.36, 3.8, 30.98], [4.72, 1.27, 28.75], [2.73, 4.81, 29.61], [2.62, 6.73, 30.95], [2.4, 12.25, 7.63], [4.81, 10.11, 8.94], [4.8, 6.73, 9.04], [2.4, 10.4, 8.99], [2.4, 8.42, 10.47], [2.4, 11.82, 10.82], [4.81, 6.83, 12.38], [4.81, 10.16, 12.4], [2.4, 6.8, 12.41], [2.4, 11.9, 14.07], [2.4, 8.5, 14.07], [0.0, 10.2, 15.77], [0.0, 6.8, 15.77], [2.4, 10.2, 15.77], [2.4, 8.5, 17.47], [2.4, 11.9, 17.47], [0.0, 6.8, 19.17], [0.0, 10.2, 19.17], [2.4, 6.8, 19.17], [2.4, 11.9, 20.87], [2.4, 8.5, 20.87], [0.0, 10.2, 22.57], [0.0, 6.8, 22.57], [2.4, 10.2, 22.57], [2.4, 8.5, 24.27], [2.4, 11.9, 24.27], [0.04, 6.94, 25.81], [0.02, 10.27, 26.07], [2.43, 6.8, 25.67], [2.3, 12.89, 27.81], [2.46, 9.88, 28.28], [0.4, 10.6, 30.93], [0.08, 8.07, 28.73], [2.07, 11.6, 29.62], [2.15, 13.51, 31.0], [2.76, 1.21, 42.77], [2.75, 1.18, 40.6], [1.16, 3.9, 39.64], [1.97, 2.54, 38.63], [1.97, 2.54, 36.63], [1.97, 2.54, 34.63], [0.37, 2.53, 33.64], [1.16, 3.91, 32.63], [2.76, 3.93, 42.77], [2.75, 3.9, 40.6], [1.16, 6.62, 39.64], [1.97, 5.26, 38.63], [1.96, 5.25, 36.64], [1.95, 5.25, 34.64], [0.37, 5.26, 33.65], [1.18, 6.61, 32.65], [0.36, 2.57, 42.77], [0.35, 2.54, 40.6], [3.56, 5.26, 39.64], [4.38, 3.9, 38.63], [4.36, 3.89, 36.63], [4.35, 3.9, 34.63], [2.76, 3.9, 33.63], [3.59, 5.28, 32.61], [2.76, 6.65, 42.77], [2.75, 6.62, 40.6], [1.16, 9.34, 39.64], [1.97, 7.98, 38.63], [1.97, 7.98, 36.64], [1.96, 7.99, 34.64], [0.37, 7.98, 33.63], [1.19, 9.34, 32.63], [0.36, 5.29, 42.77], [0.35, 5.26, 40.6], [3.56, 7.98, 39.64], [4.38, 6.62, 38.63], [4.37, 6.62, 36.64], [4.37, 6.63, 34.65], [2.78, 6.62, 33.69], [3.58, 7.96, 32.64], [2.76, 9.37, 42.77], [2.75, 9.34, 40.6], [1.16, 12.06, 39.64], [1.97, 10.7, 38.63], [1.98, 10.7, 36.64], [1.99, 10.7, 34.64], [0.39, 10.69, 33.68], [1.19, 12.06, 32.61], [0.36, 8.01, 42.77], [0.35, 7.98, 40.6], [3.56, 10.7, 39.64], [4.38, 9.34, 38.63], [4.38, 9.34, 36.64], [4.38, 9.34, 34.64], [2.79, 9.34, 33.63], [3.62, 10.69, 32.64], [2.76, 12.09, 42.77], [2.75, 12.06, 40.6], [1.16, 1.18, 39.64], [1.97, 13.42, 38.63], [1.97, 13.42, 36.64], [1.98, 13.41, 34.64], [0.38, 13.41, 33.65], [1.19, 1.17, 32.65], [0.36, 10.73, 42.77], [0.35, 10.7, 40.6], [3.56, 13.42, 39.64], [4.38, 12.06, 38.63], [4.38, 12.06, 36.64], [4.38, 12.06, 34.65], [2.8, 12.04, 33.64], [3.62, 13.41, 32.65], [0.36, 13.45, 42.77], [0.35, 13.42, 40.6], [3.56, 2.54, 39.64], [4.38, 1.18, 38.63], [4.38, 1.17, 36.64], [4.38, 1.17, 34.64], [2.79, 1.18, 33.65], [3.58, 2.53, 32.64]], "relaxed_positions_A": [[2.4, 5.44, 7.63], [4.81, 3.31, 8.94], [4.8, 13.53, 9.04], [2.4, 3.6, 8.99], [2.4, 1.62, 10.47], [2.4, 5.02, 10.82], [4.81, 0.03, 12.38], [4.81, 3.36, 12.4], [2.4, 13.6, 12.41], [2.4, 5.1, 14.07], [2.4, 1.7, 14.07], [0.0, 3.4, 15.77], [0.0, 0.0, 15.77], [2.4, 3.4, 15.77], [2.4, 1.7, 17.47], [2.4, 5.1, 17.47], [0.0, 0.0, 19.17], [0.0, 3.4, 19.17], [2.4, 0.0, 19.17], [2.4, 5.1, 20.87], [2.4, 1.7, 20.87], [0.0, 3.4, 22.57], [0.0, 0.0, 22.57], [2.4, 3.4, 22.57], [2.4, 1.7, 24.27], [2.4, 5.1, 24.27], [4.77, 0.12, 25.8], [4.77, 3.48, 26.08], [2.37, 13.6, 25.67], [2.51, 6.11, 27.81], [2.32, 3.1, 28.31], [4.37, 3.82, 30.96], [4.71, 1.3, 28.72], [2.72, 4.84, 29.61], [2.62, 6.75, 30.96], [2.4, 12.25, 7.63], [4.81, 10.11, 8.94], [4.8, 6.73, 9.04], [2.4, 10.4, 8.99], [2.4, 8.42, 10.47], [2.4, 11.82, 10.82], [4.81, 6.83, 12.38], [4.81, 10.16, 12.4], [2.4, 6.8, 12.41], [2.4, 11.9, 14.07], [2.4, 8.5, 14.07], [0.0, 10.2, 15.77], [0.0, 6.8, 15.77], [2.4, 10.2, 15.77], [2.4, 8.5, 17.47], [2.4, 11.9, 17.47], [0.0, 6.8, 19.17], [0.0, 10.2, 19.17], [2.4, 6.8, 19.17], [2.4, 11.9, 20.87], [2.4, 8.5, 20.87], [0.0, 10.2, 22.57], [0.0, 6.8, 22.57], [2.4, 10.2, 22.57], [2.4, 8.5, 24.27], [2.4, 11.9, 24.27], [0.03, 6.92, 25.79], [0.03, 10.28, 26.07], [2.43, 6.8, 25.66], [2.3, 12.92, 27.83], [2.47, 9.9, 28.28], [0.39, 10.61, 30.91], [0.08, 8.09, 28.71], [2.08, 11.62, 29.61], [2.14, 13.52, 31.01], [2.76, 1.22, 42.77], [2.76, 1.18, 40.6], [1.16, 3.9, 39.64], [1.97, 2.54, 38.64], [1.97, 2.55, 36.64], [1.97, 2.55, 34.64], [0.38, 2.54, 33.64], [1.17, 3.91, 32.63], [2.76, 3.94, 42.77], [2.76, 3.9, 40.6], [1.16, 6.62, 39.64], [1.97, 5.26, 38.64], [1.97, 5.26, 36.64], [1.96, 5.26, 34.65], [0.37, 5.27, 33.65], [1.18, 6.62, 32.65], [0.36, 2.58, 42.77], [0.35, 2.54, 40.6], [3.57, 5.26, 39.64], [4.38, 3.9, 38.64], [4.37, 3.9, 36.64], [4.36, 3.9, 34.64], [2.76, 3.9, 33.64], [3.59, 5.29, 32.6], [2.76, 6.66, 42.77], [2.76, 6.62, 40.6], [1.16, 9.34, 39.64], [1.97, 7.98, 38.64], [1.97, 7.99, 36.64], [1.97, 8.0, 34.65], [0.37, 7.99, 33.64], [1.19, 9.35, 32.63], [0.36, 5.3, 42.77], [0.35, 5.26, 40.6], [3.57, 7.98, 39.64], [4.38, 6.62, 38.64], [4.38, 6.63, 36.64], [4.38, 6.63, 34.65], [2.78, 6.63, 33.69], [3.58, 7.97, 32.64], [2.76, 9.38, 42.77], [2.76, 9.34, 40.6], [1.16, 12.06, 39.64], [1.97, 10.7, 38.64], [1.98, 10.7, 36.64], [1.99, 10.7, 34.65], [0.39, 10.7, 33.68], [1.19, 12.07, 32.6], [0.36, 8.02, 42.77], [0.35, 7.98, 40.6], [3.57, 10.7, 39.64], [4.38, 9.34, 38.64], [4.38, 9.34, 36.64], [4.38, 9.35, 34.64], [2.79, 9.35, 33.63], [3.62, 10.71, 32.64], [2.76, 12.1, 42.77], [2.76, 12.06, 40.6], [1.16, 1.18, 39.64], [1.97, 13.42, 38.64], [1.98, 13.42, 36.64], [1.98, 13.42, 34.64], [0.38, 13.43, 33.65], [1.2, 1.18, 32.64], [0.36, 10.74, 42.77], [0.35, 10.7, 40.6], [3.57, 13.42, 39.64], [4.38, 12.06, 38.64], [4.38, 12.07, 36.64], [4.38, 12.07, 34.65], [2.8, 12.06, 33.65], [3.62, 13.42, 32.64], [0.36, 13.46, 42.77], [0.35, 13.42, 40.6], [3.57, 2.54, 39.64], [4.38, 1.18, 38.64], [4.38, 1.18, 36.64], [4.38, 1.18, 34.65], [2.79, 1.19, 33.65], [3.58, 2.54, 32.63]], "largest_force_eV_per_A": 0.03}, "notes_on_the_results": {"warnings": ["Ca₃SnO's bare levels, and so the dipole, are those of its partly filled plane, and may be far from a real surface's. So may the line-up, where the crystals hardly bond.", "r²SCAN all but closes Ca₃SnO's gap, so its edges are less sure.", "The Fermi level has reached r²SCAN's own valence band, whose carriers hold it back, so the barriers are less sure. The edges are read just behind the relaxed atoms.", "A negative barrier's size isn't reliable, since the edges were corrected after the charge had settled, and the k-mesh misses the band's extremum. It means that there is little or no barrier, and that the other is about the gap.", "The joined cell has rearranged, moving an atom of Ca in Ca₃SnO by 1.7 Å, and another search could end elsewhere.", "The crystals have begun to react or mix, and the values include that. These atoms have lost at least half of their shortest bonds to their own crystal, and are bonded to the other: 2 Ca of Ca₃SnO (from O to O)."]}, "run_times": ["structure search with the learned potential PET-MAD and D3 (150 atoms): 435 s on 16 vCPUs (AMD EPYC).", "r²SCAN+rVV10 potentials and edges of a bulk crystal in our DFT code (5 atoms): 4 s on 16 vCPUs (AMD EPYC).", "HSE06 band edges of a bulk crystal in our DFT code (5 atoms): 8 s on 16 vCPUs (AMD EPYC).", "r²SCAN+rVV10 relaxation of a slab in our DFT code, 6 runs (70 to 150 atoms): 48 to 2,174 s each on 16 vCPUs (AMD EPYC).", "r²SCAN+rVV10 single point of a slab in our DFT code, 2 runs (150 atoms): 612 to 885 s each on 60 vCPUs (Intel Xeon).", "r²SCAN+rVV10 single point of a slab in our DFT code, 3 runs (70 to 80 atoms): 75 to 149 s each on 16 vCPUs (AMD EPYC)."]}